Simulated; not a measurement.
{"material": "P4₂/mnm IrO₂(110) on R-3 In₆WO₁₂(12-3-1)", "family": "metals on semiconductors and insulators", "design": {"substrate": "In6WO12", "film": "IrO2", "fit": 1}, "method": "One abrupt interface between two stoichiometric slabs in vacuum, at 0 K, with the film strained to the substrate. Indices are on the axes of each space group's standard setting. Each crystal was relaxed beforehand in r²SCAN+rVV10 in VASP. The learned potential PET-MAD ranked its faces and endings, and with D3 chose the arrangement, and but for magnetic metals and some other magnets set the film's thinning and inner displacements and each slab's far face, which DFT holds as they are. r²SCAN+rVV10 in our DFT code (PAW, 480 eV, dipole correction) relaxed up to 6 Å on each side of the interface, and the same atoms of each slab alone, for up to three pairs of endings. The values are those of the pair with the highest work of separation less the cost of its two cuts, which is the potential's less what the bare slabs gain in DFT. Band edges are those of the unstrained bulk crystals in HSE06, plus any spin–orbit shift from r²SCAN in VASP, lined up by the atoms' potentials in each slab's middle, and followed to the interface along any field there.", "check_against_measurements": {"summary": "The barriers were compared with published measurements on 249 pairs, whatever face was measured and with a pair's two barriers related by its measured gap, and were 0.45 eV off for electrons and 0.53 for holes (root mean square), with the largest misses on wide gaps. Their differences between two substrates under one metal beat predicting none, though for electrons only narrowly without the gaps of over 5 eV, but those between two metals on one substrate didn't: they were 0.44 eV off against 0.38, though 70% of those measured at 0.2 eV or more had the right sign. The works were compared with those of 62 pairs, mostly from liquid drops on ceramics or glass and then raised by 28% (the median by which the solid metals' calculated surface energies exceed their liquids' measured surface tensions), and were 0.76 J/m² too high on average, most of all on nitrides, SiC and diamond, and their differences were worse than predicting none (1.04 against 0.54 J/m²). The dipole is unchecked. Where two metals' barriers were calculated to differ by 0.65 eV or more, the measured difference was typically a third of that, so a ranking of metals is the calculation's, and may not hold in real contacts. The 25 electron barriers that were calculated at 0.6 eV or less, with 1.5 eV or more for holes, were 0.5 eV too low on average. About a fifth of the library was added after this comparison: most of its magnets, ordered alloys and semimetals, every crystal of over 24 atoms, and those with Pr, Nd or a noble gas. Eleven electron barriers with those metals, seven of them Cr's, were then 0.77 eV off, or 0.43 without Cr on BN, which was 2.2 eV too low. Three more were stopped unfinished.", "properties": {"electron barrier": {"bar": "missed, with an error in a change of substrate of 0.63 eV, against a bar of 0.40 and 1.31 for predicting no change", "least_change_taken_as_resolved": "0.65 eV"}, "hole barrier": {"bar": "missed, with an error in a change of substrate of 0.80 eV, against a bar of 0.40 and 1.71 for predicting no change", "least_change_taken_as_resolved": "0.8 eV"}}, "failed": {"a barrier's change between two metals on one substrate": "an error of 0.44 eV, against a bar of 0.40 and 0.38 for predicting no change", "work of separation": "an error in a change of 1.04 J/m², against a bar of 0.45 and 0.54 for predicting no change"}}, "known_limit": "Against measurements of liquid metals on crystals with a gap, this method's works of separation did worse than predicting no change. They are those of ideal, clean faces, and can be many times the measured ones, above all on diamond, SiC and nitrides.", "warnings": ["Nothing tests how far the two crystals would react in time, or whether this interface could be grown. Other faces, endings or oxygen contents can give very different values."], "caution": "Some of these results are doubtful; see the notes after them.", "substrate": {"formula": "In6WO12", "space_group": "R-3", "lattice_lengths_A": [9.497, 9.497, 8.948], "face": "(12-3-1)", "cells_in_the_ending": 1, "outer_planes_before_relaxing": "O₂, O₃ at 0.4 Å, In₃WO at 0.9 Å, In₃O at 1.3 Å", "on_the_relaxed_bare_face": "each element's outermost atom lies at a depth of 0.0 Å for O, 0.8 Å for In and 1.2 Å for W", "hse06_gap_eV": 3.72, "r2scan_rvv10_gap_without_spin_orbit_coupling_eV": 2.7, "spin_orbit_coupling_included": true, "bare_ionisation_energy_eV": 8.22, "bare_electron_affinity_eV": 4.5}, "film": {"formula": "IrO2", "space_group": "P4_2/mnm", "lattice_lengths_A": [4.47, 4.47, 3.159], "face": "(110)", "cells_in_the_ending": 1, "outer_planes_before_relaxing": "O, Ir₂O₂ at 1.2 Å, O at 2.4 Å", "on_the_relaxed_bare_face": "each element's outermost atom lies at a depth of 0.0 Å for O and 1.2 Å for Ir", "note": "The lattice lengths are the unstrained crystal's, and the bare levels the strained film's.", "bare_work_function_eV": 6.02}, "fit": "4 cells of IrO₂(110) on 1 of In₆WO₁₂(12-3-1), with [001] along [1-10-1], in 79.3 Å² and 229 atoms; the film is strained by +0.8% and −1.4% in the plane and +0.6% along its normal", "values": {"electron_barrier_eV": 0.81, "hole_barrier_eV": 2.91, "work_of_separation_J_per_m2": 2.0, "shortest_distance_across_A": 1.98, "interface_dipole_eV": 0.71}, "standard_errors": {"work_of_separation_J_per_m2": 0.03, "electron_barrier_eV": 0.09, "hole_barrier_eV": 0.09, "interface_dipole_eV": 0.21, "shortest_distance_across_A": 0.02}, "definitions": {"electron_barrier_eV": "The substrate's conduction edge less the Fermi level.", "hole_barrier_eV": "The Fermi level less the substrate's valence edge.", "work_of_separation_J_per_m2": "The energy to part the interface into two relaxed slabs, with the film still strained.", "shortest_distance_across_A": "The shortest distance between an atom of the substrate and one of the film.", "interface_dipole_eV": "How far joining raises the film's levels against the substrate's, from where a common vacuum level puts them.", "standard_errors": "Rough allowances for tied endings, a field in a slab, charge in r²SCAN's bands or a semimetal's gap on the k-mesh. They aren't statistical, and leave out the method's own error."}, "search": ["the learned potential PET-MAD, with D3's dispersion, relaxed 32 placings of 2 pairs of endings, and has a work of separation of 1.85 J/m² for this one", "In₆WO₁₂ ends, before relaxing and in one cell of its face, in O₂, O₃ at 0.4 Å, In₃WO at 0.9 Å, In₃O at 1.3 Å", "IrO₂ ends, before relaxing and in one cell of its face, in O, Ir₂O₂ at 1.2 Å, O at 2.4 Å"], "other_endings": ["in the same DFT with In₆WO₁₂ ending in O, O at 0.8 Å, O₃ at 1.2 Å, In₃WO at 1.7 Å (the cut goes through a plane of O₂, and leaves it partly filled, with O), which ranks 0.07 J/m² behind: electron barrier 0.63 eV, hole barrier 3.09 eV, dipole +1.13 eV and work of separation 1.94 J/m², with a bare ionisation energy of 7.98 eV for In₆WO₁₂ and Ir–O nearest across (its joined cell's furthest atom, of O, moved 2.78 Å; less sure, for a rearranged joined cell)", "another pair of endings ties with the first, in this ranking or in the potential's alone, so its values could have come first"], "bonding": "shortest distance across 1.98 Å (Ir–O, the film's atom first); contacts within 1.17 times their covalent radii and 0.7 Å of both atoms' shortest: Ir–O 5.0 per nm² at 1.98–2.08 Å, O–In 5.0 per nm² at 2.10–2.18 Å", "structure": {"cell_A": [[6.242, 0.0, 0.0], [-2.948, 12.711, 0.0], [0.0, 0.0, 46.08]], "symbols": "O O O O O O In In In W In In In O O O O O O O O O O O O In In In W In In In O O O O O O O O O O O O In In In W In In In O O O O O O O O O O O O In In In W In In In O O O O O O O O O O O O In In In W In In In O O O O O O O O O O O O In In In W In In In O O O O O O O O O O O O In In In W In In In O O O O O O O Ir Ir O O O O Ir Ir O O O O Ir Ir O O O O Ir Ir O O O O Ir Ir O O O O Ir Ir O O O O Ir Ir O O O O Ir Ir O O O O Ir Ir O O O O Ir Ir O O O O Ir Ir O O O O Ir Ir O O O O Ir Ir O O O O Ir Ir O O O O Ir Ir O O O O Ir Ir O O O", "substrate_atoms": 133, "positions_from_the_learned_potential_A": [[2.06, 0.01, 6.8], [5.31, 1.56, 6.62], [1.97, 10.76, 6.92], [2.06, 3.17, 7.08], [1.52, 7.82, 7.26], [-0.97, 8.74, 7.21], [3.23, 12.53, 7.43], [3.17, 9.21, 7.6], [0.1, 3.09, 7.75], [-0.09, 7.15, 7.8], [0.05, 11.09, 7.78], [2.9, 4.91, 7.85], [3.37, 1.57, 7.47], [0.68, 5.4, 7.65], [4.44, 6.34, 7.64], [-2.02, 10.92, 8.47], [4.41, 3.46, 8.42], [4.15, 0.01, 8.74], [0.57, 1.26, 8.95], [0.02, 7.38, 9.6], [3.11, 8.69, 9.64], [2.84, 5.3, 9.91], [0.19, 10.43, 9.97], [2.76, 2.21, 10.27], [0.37, 3.5, 10.21], [3.96, 7.04, 10.59], [4.44, 3.54, 10.55], [-1.87, 10.45, 10.53], [1.11, 1.59, 10.69], [0.98, 5.43, 10.86], [1.08, 12.43, 10.78], [1.32, 9.02, 10.92], [-1.29, 12.55, 11.0], [5.42, 1.33, 11.27], [-1.08, 5.57, 11.37], [2.51, 10.82, 11.4], [2.04, 7.22, 11.69], [-1.37, 8.63, 11.78], [1.35, 2.01, 12.56], [4.11, 3.4, 12.62], [0.85, 12.51, 12.93], [1.09, 5.03, 12.97], [0.81, 9.43, 13.11], [-1.62, 10.76, 13.35], [4.97, 1.66, 13.43], [2.34, 10.97, 13.51], [-0.94, 5.09, 13.53], [-0.98, 8.97, 13.64], [1.93, 0.14, 13.75], [1.93, 6.96, 13.76], [2.26, 3.56, 13.84], [-0.34, 7.17, 13.93], [3.47, 8.51, 14.16], [6.14, 0.19, 14.3], [3.43, 5.42, 14.35], [3.12, 1.82, 14.66], [-0.37, 3.21, 14.71], [-0.62, 9.3, 15.5], [2.14, 10.7, 15.56], [1.83, 7.09, 15.86], [-0.88, 12.32, 15.91], [1.79, 4.01, 16.05], [-0.64, 5.34, 16.28], [3.0, 8.95, 16.37], [3.32, 5.55, 16.45], [3.33, 12.38, 16.46], [-0.0, 3.55, 16.57], [-0.04, 7.43, 16.68], [2.92, 1.54, 16.7], [0.29, 10.86, 16.78], [0.64, 1.75, 16.86], [4.45, 3.09, 17.1], [4.17, 7.48, 17.24], [4.41, 0.0, 17.28], [1.15, 9.11, 17.59], [-2.33, 10.5, 17.65], [0.37, 3.89, 18.43], [3.13, 5.28, 18.49], [2.81, 1.67, 18.8], [0.11, 6.91, 18.84], [-0.17, 11.3, 18.98], [-2.6, 12.63, 19.22], [3.98, 3.53, 19.3], [4.31, 0.13, 19.39], [4.32, 6.96, 19.4], [-1.97, 10.84, 19.51], [0.94, 2.01, 19.62], [0.95, 8.84, 19.63], [1.27, 5.44, 19.72], [-1.33, 9.05, 19.8], [2.48, 10.38, 20.04], [5.15, 2.06, 20.18], [2.45, 7.29, 20.22], [2.13, 3.69, 20.53], [4.89, 5.08, 20.59], [-1.58, 11.22, 21.37], [1.3, 12.57, 21.46], [0.78, 8.96, 21.77], [1.04, 1.45, 21.81], [0.83, 5.93, 21.96], [-1.6, 7.19, 22.18], [1.92, 10.75, 22.26], [2.38, 7.47, 22.32], [5.24, 1.71, 22.29], [-0.94, 5.44, 22.38], [-1.07, 9.35, 22.63], [1.96, 3.37, 22.63], [2.38, 0.05, 22.52], [-0.19, 3.65, 22.71], [3.57, 4.79, 22.88], [3.17, 9.35, 23.02], [3.42, 1.82, 23.28], [0.07, 11.05, 23.56], [2.36, 12.44, 23.96], [-0.67, 5.78, 24.33], [2.34, 6.86, 24.33], [1.88, 3.67, 24.86], [-1.0, 8.69, 24.74], [0.04, 12.67, 26.6], [1.45, 0.92, 24.6], [3.44, 5.16, 25.07], [3.15, 1.93, 25.59], [3.4, 8.46, 25.59], [-2.68, 12.48, 25.26], [0.11, 4.21, 25.74], [0.14, 10.66, 25.66], [0.5, 7.41, 25.26], [-2.03, 10.87, 25.5], [5.84, 0.31, 26.8], [4.57, 3.39, 25.31], [1.56, 9.24, 25.3], [3.34, 6.49, 26.7], [0.21, 6.06, 26.77], [3.17, 6.28, 39.46], [3.12, 3.1, 38.22], [1.61, 6.28, 38.3], [1.57, 4.32, 38.35], [1.56, 1.89, 38.34], [3.17, 6.27, 37.04], [3.13, 3.07, 36.3], [3.17, 6.26, 35.09], [1.57, 3.09, 35.09], [1.53, 1.14, 35.09], [1.6, 5.03, 35.1], [3.13, 3.09, 33.86], [3.17, 6.27, 33.13], [3.13, 3.09, 31.91], [1.61, 6.27, 31.89], [1.57, 4.32, 31.91], [1.56, 1.86, 31.89], [3.18, 6.26, 30.65], [3.13, 3.12, 29.98], [3.22, 6.3, 28.65], [1.57, 3.1, 28.76], [1.49, 1.16, 28.73], [1.66, 5.05, 28.7], [3.08, 3.02, 27.49], [0.13, 12.64, 39.46], [0.09, 9.46, 38.22], [-1.43, 12.64, 38.3], [-1.46, 10.68, 38.35], [-1.48, 8.24, 38.34], [0.13, 12.63, 37.04], [0.09, 9.42, 36.3], [0.13, 12.62, 35.09], [-1.47, 9.44, 35.09], [-1.51, 7.49, 35.09], [-1.43, 11.39, 35.1], [0.09, 9.44, 33.86], [0.14, 12.62, 33.13], [0.09, 9.45, 31.9], [-1.42, 12.62, 31.89], [-1.46, 10.67, 31.91], [-1.48, 8.22, 31.9], [0.12, 12.61, 30.65], [0.09, 9.48, 29.96], [0.09, 12.64, 28.65], [-1.47, 9.47, 28.74], [-1.45, 7.52, 28.71], [-1.48, 11.42, 28.63], [0.05, 9.48, 27.48], [0.05, 6.28, 39.46], [0.0, 3.1, 38.22], [4.73, 6.28, 38.3], [4.69, 4.32, 38.35], [4.68, 1.89, 38.34], [0.05, 6.27, 37.04], [0.01, 3.07, 36.3], [0.05, 6.26, 35.09], [4.69, 3.09, 35.09], [4.65, 1.14, 35.09], [4.72, 5.03, 35.1], [0.01, 3.09, 33.86], [0.05, 6.27, 33.13], [0.0, 3.09, 31.91], [4.73, 6.27, 31.89], [4.69, 4.32, 31.92], [4.68, 1.86, 31.9], [0.05, 6.29, 30.67], [-0.0, 3.14, 29.98], [0.1, 6.26, 28.7], [4.68, 3.11, 28.74], [4.59, 1.17, 28.8], [4.75, 5.05, 28.67], [0.04, 3.07, 27.52], [3.25, 12.64, 39.46], [3.21, 9.46, 38.22], [1.69, 12.64, 38.3], [1.66, 10.68, 38.35], [1.64, 8.24, 38.34], [3.25, 12.63, 37.04], [3.21, 9.42, 36.3], [3.26, 12.62, 35.09], [1.65, 9.44, 35.09], [1.61, 7.49, 35.09], [1.69, 11.39, 35.1], [3.21, 9.44, 33.86], [3.26, 12.62, 33.13], [3.21, 9.45, 31.91], [1.69, 12.62, 31.89], [1.65, 10.67, 31.91], [1.65, 8.22, 31.9], [3.26, 12.58, 30.68], [3.2, 9.46, 29.97], [3.19, 12.67, 28.75], [1.65, 9.46, 28.72], [1.64, 7.51, 28.69], [1.65, 11.42, 28.65], [3.24, 9.41, 27.52]], "relaxed_positions_A": [[2.06, 0.01, 6.8], [5.31, 1.56, 6.62], [1.97, 10.76, 6.92], [2.06, 3.17, 7.08], [1.52, 7.82, 7.26], [-0.97, 8.74, 7.21], [3.23, 12.53, 7.43], [3.17, 9.21, 7.6], [0.1, 3.09, 7.75], [-0.09, 7.15, 7.8], [0.05, 11.09, 7.78], [2.9, 4.91, 7.85], [3.37, 1.57, 7.47], [0.68, 5.4, 7.65], [4.44, 6.34, 7.64], [-2.02, 10.92, 8.47], [4.41, 3.46, 8.42], [4.15, 0.01, 8.74], [0.57, 1.26, 8.95], [0.02, 7.38, 9.6], [3.11, 8.69, 9.64], [2.84, 5.3, 9.91], [0.19, 10.43, 9.97], [2.76, 2.21, 10.27], [0.37, 3.5, 10.21], [3.96, 7.04, 10.59], [4.44, 3.54, 10.55], [-1.87, 10.45, 10.53], [1.11, 1.59, 10.69], [0.98, 5.43, 10.86], [1.08, 12.43, 10.78], [1.32, 9.02, 10.92], [-1.29, 12.55, 11.0], [5.42, 1.33, 11.27], [-1.08, 5.57, 11.37], [2.51, 10.82, 11.4], [2.04, 7.22, 11.69], [-1.37, 8.63, 11.78], [1.35, 2.01, 12.56], [4.11, 3.4, 12.62], [0.85, 12.51, 12.93], [1.09, 5.03, 12.97], [0.81, 9.43, 13.11], [-1.62, 10.76, 13.35], [4.97, 1.66, 13.43], [2.34, 10.97, 13.51], [-0.94, 5.09, 13.53], [-0.98, 8.97, 13.64], [1.93, 0.14, 13.75], [1.93, 6.96, 13.76], [2.26, 3.56, 13.84], [-0.34, 7.17, 13.93], [3.47, 8.51, 14.16], [6.14, 0.19, 14.3], [3.43, 5.42, 14.35], [3.12, 1.82, 14.66], [-0.37, 3.21, 14.71], [-0.62, 9.3, 15.5], [2.14, 10.7, 15.56], [1.83, 7.09, 15.86], [-0.88, 12.32, 15.91], [1.79, 4.01, 16.05], [-0.64, 5.34, 16.28], [3.0, 8.95, 16.37], [3.32, 5.55, 16.45], [3.33, 12.38, 16.46], [0.0, 3.55, 16.57], [-0.04, 7.43, 16.68], [2.92, 1.54, 16.7], [0.29, 10.86, 16.78], [0.64, 1.75, 16.86], [4.45, 3.09, 17.1], [4.17, 7.48, 17.24], [4.41, 0.0, 17.28], [1.15, 9.11, 17.59], [-2.33, 10.5, 17.65], [0.37, 3.89, 18.43], [3.13, 5.28, 18.49], [2.81, 1.67, 18.8], [0.11, 6.91, 18.84], [-0.17, 11.3, 18.98], [-2.6, 12.63, 19.22], [3.98, 3.53, 19.3], [4.31, 0.13, 19.39], [4.32, 6.96, 19.4], [-1.97, 10.84, 19.51], [0.94, 2.01, 19.62], [0.95, 8.84, 19.63], [1.27, 5.44, 19.72], [-1.33, 9.05, 19.8], [2.48, 10.38, 20.04], [5.15, 2.06, 20.18], [2.45, 7.29, 20.22], [2.13, 3.69, 20.53], [4.89, 5.08, 20.59], [-1.56, 11.23, 21.35], [1.3, 12.57, 21.45], [0.78, 8.96, 21.76], [1.04, 1.44, 21.79], [0.84, 5.92, 21.92], [-1.6, 7.2, 22.14], [1.9, 10.75, 22.29], [2.39, 7.46, 22.32], [5.25, 1.7, 22.31], [-0.94, 5.44, 22.4], [-1.05, 9.34, 22.65], [1.96, 3.38, 22.64], [2.38, 0.06, 22.53], [-0.19, 3.65, 22.68], [3.58, 4.8, 22.88], [3.18, 9.36, 22.97], [3.42, 1.84, 23.24], [0.07, 11.06, 23.55], [2.38, 12.46, 23.94], [-0.64, 5.79, 24.29], [2.34, 6.87, 24.32], [1.86, 3.67, 24.85], [-1.01, 8.66, 24.72], [0.02, 12.69, 26.58], [1.47, 0.93, 24.57], [3.41, 5.17, 25.09], [3.15, 1.94, 25.62], [3.41, 8.47, 25.62], [-2.66, 12.48, 25.26], [0.11, 4.21, 25.77], [0.17, 10.69, 25.7], [0.52, 7.44, 25.3], [-2.01, 10.87, 25.47], [5.86, 0.33, 26.78], [4.57, 3.4, 25.27], [1.58, 9.28, 25.25], [3.33, 6.52, 26.68], [0.2, 6.07, 26.76], [3.16, 6.28, 39.46], [3.12, 3.1, 38.21], [1.6, 6.28, 38.3], [1.56, 4.32, 38.34], [1.55, 1.88, 38.33], [3.16, 6.27, 37.04], [3.12, 3.06, 36.29], [3.16, 6.26, 35.09], [1.56, 3.08, 35.08], [1.52, 1.13, 35.09], [1.6, 5.03, 35.09], [3.12, 3.08, 33.85], [3.16, 6.26, 33.12], [3.12, 3.09, 31.91], [1.61, 6.26, 31.9], [1.57, 4.31, 31.91], [1.55, 1.86, 31.89], [3.17, 6.24, 30.67], [3.13, 3.12, 29.97], [3.22, 6.3, 28.67], [1.56, 3.1, 28.77], [1.48, 1.17, 28.75], [1.65, 5.05, 28.72], [3.08, 3.04, 27.5], [0.13, 12.63, 39.46], [0.08, 9.45, 38.21], [-1.43, 12.63, 38.3], [-1.47, 10.67, 38.34], [-1.48, 8.23, 38.33], [0.13, 12.62, 37.04], [0.09, 9.42, 36.29], [0.13, 12.61, 35.09], [-1.48, 9.43, 35.08], [-1.51, 7.48, 35.09], [-1.44, 11.38, 35.09], [0.09, 9.43, 33.85], [0.13, 12.62, 33.12], [0.09, 9.44, 31.9], [-1.43, 12.61, 31.9], [-1.47, 10.66, 31.91], [-1.48, 8.22, 31.9], [0.12, 12.6, 30.66], [0.09, 9.48, 29.96], [0.08, 12.65, 28.66], [-1.48, 9.47, 28.75], [-1.46, 7.52, 28.73], [-1.49, 11.42, 28.65], [0.05, 9.47, 27.47], [0.04, 6.28, 39.46], [-0.0, 3.1, 38.21], [4.72, 6.28, 38.3], [4.68, 4.32, 38.34], [4.67, 1.88, 38.33], [0.04, 6.27, 37.04], [-0.0, 3.06, 36.29], [0.04, 6.26, 35.09], [4.68, 3.08, 35.08], [4.64, 1.13, 35.09], [4.72, 5.03, 35.09], [-0.0, 3.08, 33.85], [0.04, 6.26, 33.12], [-0.0, 3.09, 31.91], [4.72, 6.27, 31.9], [4.69, 4.31, 31.92], [4.67, 1.86, 31.9], [0.05, 6.29, 30.69], [-0.01, 3.14, 29.98], [0.1, 6.27, 28.72], [4.67, 3.11, 28.75], [4.58, 1.17, 28.79], [4.75, 5.06, 28.69], [0.03, 3.07, 27.53], [3.25, 12.63, 39.46], [3.2, 9.45, 38.21], [1.69, 12.63, 38.3], [1.65, 10.67, 38.34], [1.64, 8.23, 38.33], [3.25, 12.62, 37.04], [3.21, 9.42, 36.29], [3.25, 12.61, 35.09], [1.65, 9.43, 35.08], [1.61, 7.48, 35.09], [1.68, 11.38, 35.09], [3.21, 9.43, 33.85], [3.25, 12.62, 33.12], [3.2, 9.44, 31.9], [1.68, 12.61, 31.89], [1.65, 10.66, 31.91], [1.64, 8.22, 31.9], [3.25, 12.57, 30.68], [3.2, 9.46, 29.97], [3.19, 12.67, 28.75], [1.64, 9.46, 28.73], [1.64, 7.51, 28.71], [1.64, 11.42, 28.65], [3.23, 9.43, 27.52]], "largest_force_eV_per_A": 0.031}, "notes_on_the_results": {"warnings": ["The joined cell has rearranged, moving an atom of O in In₆WO₁₂ by 2.7 Å, and another search could end elsewhere."]}, "run_times": ["structure search with the learned potential PET-MAD and D3 (229 atoms): 1,448 s on 16 vCPUs (AMD EPYC).", "r²SCAN+rVV10 potentials and edges of a bulk crystal in our DFT code (19 atoms): 9 s on 16 vCPUs (Intel Xeon).", "HSE06 band edges of a bulk crystal in our DFT code (19 atoms): 12 s on 60 vCPUs (AMD EPYC).", "r²SCAN+rVV10 relaxation of a slab in our DFT code, 5 runs (96 to 229 atoms): 156 to 2,583 s each on 16 vCPUs (AMD EPYC, Intel Xeon).", "r²SCAN+rVV10 single point of a slab in our DFT code, 2 runs (229 atoms): 401 to 456 s each on 60 vCPUs (Intel Xeon).", "r²SCAN+rVV10 single point of a slab in our DFT code, 3 runs (96 to 133 atoms): 100 to 243 s each on 16 vCPUs (AMD EPYC)."]}